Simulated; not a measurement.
{"property": "energy of slip along a plane", "host": "TaAl3", "host_structure": "D0₂₂", "slip": "slip by 1/2[1 1 -1] on (1 1 2)", "series": ["The slip by 1/2[1 1 -1] on (1 1 2) in D0₂₂ crystals", "Slip in D0₂₂ TaAl3"], "definition": "It's the generalised stacking-fault energy: the excess over the perfect crystal, for each unit of area, as the crystal above a plane slips on that below. Its highest value is the unstable fault energy, and isn't a dislocation's Peierls barrier. On the straight path the atoms and the cell relax only along the normal. On the free path they also relax sideways, at right angles to the vector. No atom relaxes along the vector, and the plane keeps its smallest cell, so a lower route may exist. This slip was chosen for its wide gap and short vector, and needn't be one that the crystal uses. Where the plane has unlike gaps between its layers of atoms, the curve is for one of them, which the structure shows.", "method": "r²SCAN, with plane waves and PAW, in a leaning periodic cell of 40 atoms with no vacuum, and one slip plane in its 23 Å. The learned potential PET-MAD mapped 187 shifts, up to 1.8 Å to either side of the straight path. Its lowest route gave the free path's starts. The plane waves faded out smoothly about a cutoff of 330 eV, with Gaussian smearing of 0.2 eV, and energies are taken to zero width. It was relaxed on 7×6×1 k-points, and its energy is on 11×10×2. The DFT code's search for lower electronic states ran on each final structure, on the coarser mesh, and included magnetic ones. PBEsol, RPBE and LDA repeated the highest points as single points on r²SCAN's structures, at 300, 300 and 300 eV. The structures were scaled by 0.999 for PBEsol, 1.013 for RPBE and 0.990 for LDA, which brings the pure host to that functional's own volume. There is no spin–orbit coupling, and no vibration or temperature. Neighbours are listed out to 3.31 Å, or to 1.22 times the nearest one's distance if that is more.", "known_errors": "The energy of slip hasn't been checked against measurements. Cells half as long again moved six curves' tops by 0.3% on average. A search on a wider grid, with about four times the points, found no lower unbroken path for any of 20 curves drawn at random.", "geometry_r2SCAN": {"vector_in_the_printed_cells_ang": [-5.044, 0.0, 0.0], "its_length_ang": 5.044, "gap_between_the_atomic_planes_ang": 2.287}, "straight_path": {"highest_energy_mJ_per_m2": {"r2SCAN": 1923, "PBEsol": 1779, "RPBE": 1634, "LDA": 1823}, "agreement": "The methods agree on the sign. They span 289, or 16% of their mean size.", "its_share_of_the_vector": 0.69, "steepest_slope_r2SCAN_GPa": 19.65, "curve_r2SCAN": {"share_of_the_vector": [0.062, 0.125, 0.188, 0.25, 0.312, 0.375, 0.438, 0.5, 0.562, 0.625, 0.688, 0.75, 0.812, 0.875, 0.938], "energy_mJ_per_m2": [229, 733, 1174, 1273, 1015, 658, 552, 816, 1265, 1682, 1923, 1826, 1396, 801, 241], "restoring_stress_GPa": [13.26, 16.49, 9.26, -3.14, -11.34, -8.72, 2.91, 12.65, 14.61, 11.1, 2.83, -9.11, -17.01, -19.61, -14.25], "expansion_along_the_normal_ang": [0.02, 0.08, 0.14, 0.17, 0.15, 0.1, 0.1, 0.18, 0.29, 0.39, 0.43, 0.37, 0.26, 0.15, 0.05], "shortest_distance_across_the_plane_ang": ["Al–Al 2.75", "Al–Al 2.72", "Al–Al 2.71", "Al–Al 2.72", "Al–Al 2.76", "Al–Al 2.81", "Al–Al 2.71", "Al–Al 2.65", "Ta–Al 2.67", "Al–Ta 2.69", "Ta–Al 2.70", "Ta–Al 2.69", "Ta–Al 2.65", "Al–Al 2.60", "Al–Al 2.61"]}, "at_the_highest_point_r2SCAN": {"on_the_coarser_mesh_mJ_per_m2": 1937, "nearest_inequivalent_atoms": [{"element": "Ta", "height_ang": -3.61, "neighbours_ang": "1 Al at 2.699, 2 Al at 2.712, 1 Al at 2.718, 2 Al at 2.829, 4 Al at 2.863, 2 Al at 2.877", "bader_charge_e": -1.3}, {"element": "Al", "height_ang": -3.61, "neighbours_ang": "3 Ta at 2.712, 1 Ta at 2.725, 2 Al at 2.834, 4 Al at 2.863, 2 Al at 2.872", "bader_charge_e": 0.54}, {"element": "Al", "height_ang": -1.36, "neighbours_ang": "1 Al at 2.688, 2 Al at 2.712, 1 Al at 2.770, 1 Ta at 2.829, 1 Al at 2.834, 2 Al at 2.863, 2 Ta at 2.863", "bader_charge_e": 0.23}, {"element": "Al", "height_ang": -1.34, "neighbours_ang": "1 Ta at 2.699, 1 Ta at 2.705, 2 Ta at 2.712, 6 Al at 2.863", "bader_charge_e": 0.58}, {"element": "Ta", "height_ang": -1.33, "neighbours_ang": "1 Al at 2.705, 3 Al at 2.712, 4 Al at 2.863, 2 Al at 2.870", "bader_charge_e": -1.13}, {"element": "Ta", "height_ang": 1.36, "neighbours_ang": "1 Al at 2.705, 3 Al at 2.712, 4 Al at 2.863, 2 Al at 2.870", "bader_charge_e": -1.14}], "cell_ang": [[5.044, 0.0, 0.0], [0.0, 5.424, 0.0], [2.124, 0.0, 23.293]], "atoms_ang": ["Ta 3.585 2.712 1.031", "Al 3.585 0.000 1.034", "Al 1.063 4.068 1.033", "Al 1.063 1.356 1.033", "Ta 2.127 0.000 3.322", "Al 2.127 2.712 3.318", "Al 4.649 1.356 3.319", "Al 4.649 4.068 3.319", "Ta 0.669 2.712 5.601", "Al 0.669 0.000 5.615", "Al 3.190 4.068 5.605", "Al 3.190 1.356 5.605", "Ta 4.254 0.000 7.908", "Al 4.254 2.712 7.903", "Al 1.732 1.356 7.894", "Al 1.732 4.068 7.894", "Ta 2.796 2.712 10.189", "Al 2.796 0.000 10.180", "Al 5.317 4.068 10.152", "Al 5.317 1.356 10.152", "Ta 2.913 0.000 12.882", "Al 2.913 2.712 12.892", "Al 5.435 1.356 12.919", "Al 5.435 4.068 12.919", "Ta 1.455 2.712 15.163", "Al 1.455 0.000 15.169", "Al 3.977 4.068 15.177", "Al 3.977 1.356 15.177", "Ta 5.040 0.000 17.470", "Al 5.040 2.712 17.456", "Al 2.518 1.356 17.466", "Al 2.518 4.068 17.466", "Ta 3.582 2.712 19.749", "Al 3.582 0.000 19.754", "Al 6.104 4.068 19.752", "Al 6.104 1.356 19.752", "Ta 2.124 0.000 22.041", "Al 2.124 2.712 22.038", "Al 4.645 1.356 22.039", "Al 4.645 4.068 22.039"]}}, "free_path": "It leapt 1.5 Å sideways between two points, past a ridge that wasn't calculated, so it gives no barrier.", "perfect_crystal_r2SCAN": {"space_group": "I4/mmm (139)", "unstrained_cell_to_which_the_indices_refer": {"a_ang": 3.835, "b_ang": 3.835, "c_ang": 8.505, "alpha": 90.0, "beta": 90.0, "gamma": 90.0}, "bulk_modulus_at_fixed_shape_and_sites_GPa": 142, "atoms": [{"element": "Ta", "neighbours_ang": "4 Al at 2.712, 8 Al at 2.863", "bader_charge_e": -1.31}, {"element": "Al", "neighbours_ang": "4 Ta at 2.712, 8 Al at 2.863", "bader_charge_e": 0.51}]}, "run_times": ["r²SCAN relaxation of the perfect crystal, in the DFT code (4 atoms): 45 s on 8 vCPUs (AMD EPYC).", "a search of paths of slip on the learned potential PET-MAD (24 atoms): 49 s on 16 vCPUs (AMD EPYC).", "r²SCAN single points of the perfect crystal, in the DFT code (40 atoms): 109 s on 8 vCPUs (AMD EPYC).", "r²SCAN relaxations and single points along a slip, in the DFT code, 32 runs (40 atoms): 78 to 273 s each on 16 vCPUs (AMD EPYC).", "PBEsol search for the perfect crystal's volume, in the DFT code (4 atoms): 10 s on 8 vCPUs (AMD EPYC).", "PBEsol single points on r²SCAN's structures, in the DFT code (40 atoms): 96 s on 16 vCPUs (AMD EPYC).", "RPBE search for the perfect crystal's volume, in the DFT code (4 atoms): 18 s on 8 vCPUs (AMD EPYC).", "RPBE single points on r²SCAN's structures, in the DFT code (40 atoms): 98 s on 16 vCPUs (AMD EPYC).", "LDA search for the perfect crystal's volume, in the DFT code (4 atoms): 13 s on 8 vCPUs (AMD EPYC).", "LDA single points on r²SCAN's structures, in the DFT code (40 atoms): 84 s on 16 vCPUs (AMD EPYC)."]}